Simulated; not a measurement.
{"series": "Adsorption of TaCl5 on rutile TiO₂(110)", "what_changes": "how the surface is ended", "about": "These values are gathered from the members' own records, and the series may have further members that aren't given here. A pair of members is compared in the methods that have both. The methods disagree on it if two put it in opposite orders, each by more than any stated margin, and it's otherwise too close to tell if one is within that margin. Signs are counted likewise. A percentage is null where the mean size is within the margin. Agreement between methods doesn't show that they're right.", "quantities": [{"quantity": "adsorption energy, in eV", "methods_and_checks": ["Plane-wave PAW DFT, with one adsorbate in a periodic slab's cell. A learned potential proposed the poses, r²SCAN+rVV10 relaxed the best, and the other functionals took its lowest structure, which they relaxed again on metals and left as it was elsewhere, so another form may be lower in them. Each value is for the lowest structure found in which the adsorbate stays whole, counted from the clean slab and the free adsorbate, and is negative for binding. A member that reacted in every start, or in effect in its lowest structure, is missing. Reactions weren't searched for and no barrier was calculated, so a member with no remark on a lower product may be only metastable too. Members can also differ in their cell, as each one's coverage shows, and unlike surfaces in their slab's thickness and in how fully they're ended."], "members": [{"member": "bare rutile TiO₂(110)", "note": "0.9 per nm²; Cl bonded to the surface's Ti at 2.87 Å; the search also met a lower product of a reaction, at -2.65 eV in r²SCAN+rVV10; its class is unchecked against measurements", "r²SCAN+rVV10": -0.88, "rev-vdW-DF2": -0.7, "RPBE-D3": -0.72, "HSE06-D3": -1.15, "ωB97M-V": -0.94}, {"member": "chlorinated rutile TiO₂(110), with 2.6 terminal Cl and 2.6 bridging Cl per nm²", "note": "0.9 per nm²; Ta bonded to the surface's Cl at 2.54 Å; its class is unchecked against measurements", "r²SCAN+rVV10": -1.07, "rev-vdW-DF2": -0.85, "RPBE-D3": -0.72, "HSE06-D3": -1.36, "ωB97M-V": -1.16}, {"member": "fluorinated rutile TiO₂(110), with 5.2 terminal F and 5.2 bridging F per nm²", "note": "0.9 per nm²; Ta bonded to the surface's F at 2.27 Å; counted from a metastable form of the clean slab; its class is unchecked against measurements", "r²SCAN+rVV10": -0.74, "rev-vdW-DF2": -0.48, "RPBE-D3": -0.48, "HSE06-D3": -0.92, "ωB97M-V": -0.77}], "agreement": {"margin": 0.05, "all methods": {"on_each_member's_sign": {"agree": 3, "disagree": 0}, "on_each_pair's_order": {"agree": 2, "disagree": 0, "too_close_to_tell": 1}}, "rev-vdW-DF2 against r²SCAN+rVV10": {"on_each_member's_sign": {"agree": 3, "disagree": 0}, "on_each_pair's_order": {"agree": 3, "disagree": 0}, "mean_difference": 0.22, "mean_absolute_difference_as_percent_of_the_mean_size": 24.5, "mean_absolute_difference_in_changes_between_members_as_percent_of_their_mean_size": 24.2}, "RPBE-D3 against r²SCAN+rVV10": {"on_each_member's_sign": {"agree": 3, "disagree": 0}, "on_each_pair's_order": {"agree": 2, "disagree": 0, "too_close_to_tell": 1}, "mean_difference": 0.257, "mean_absolute_difference_as_percent_of_the_mean_size": 28.6, "mean_absolute_difference_in_changes_between_members_as_percent_of_their_mean_size": 57.6}, "HSE06-D3 against r²SCAN+rVV10": {"on_each_member's_sign": {"agree": 3, "disagree": 0}, "on_each_pair's_order": {"agree": 3, "disagree": 0}, "mean_difference": -0.247, "mean_absolute_difference_as_percent_of_the_mean_size": 27.5, "mean_absolute_difference_in_changes_between_members_as_percent_of_their_mean_size": 33.3}, "ωB97M-V against r²SCAN+rVV10": {"on_each_member's_sign": {"agree": 3, "disagree": 0}, "on_each_pair's_order": {"agree": 3, "disagree": 0}, "mean_difference": -0.06, "mean_absolute_difference_as_percent_of_the_mean_size": 6.7, "mean_absolute_difference_in_changes_between_members_as_percent_of_their_mean_size": 18.2}}}]}